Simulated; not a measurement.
{"series": "Thermal ALD on Ni₂Al₃(10-11) with AlH3(N(CH3)3)", "what_changes": "the metal's precursor", "about": "These values are gathered from the members' own records, and the series may have further members that aren't given here. A pair of members is compared in the methods that have both. The methods disagree on it if two put it in opposite orders, each by more than any stated margin, and it's otherwise too close to tell if one is within that margin. Signs are counted likewise. A percentage is null where the mean size is within the margin. Agreement between methods doesn't show that they're right.", "quantities": [{"quantity": "the lowest temperature at which the precursor by itself goes on depositing its metal, or a carbide, nitride, oxide or phosphide of it, in K", "methods_and_checks": ["Our own mean-field simulations of thermal ALD on one face of the film, every 25 °C from 50 to 650 °C, with rate constants from plane-wave DFT: rev-vdW-DF2's structures and vibrations, and each functional's single points. Doses are 10 Pa of the precursor for 2 s and 100 Pa of each co-reactant for 10 s. optB88-vdW is close kin to rev-vdW-DF2, and RPBE has no dispersion, which can give a molecule a false barrier to landing. The model has only the film's own surface and buries free carbon only where a quantity says so, so it can miss the decomposition that ends a real window. It assumes that by-products never return, so that an uphill cycle can run, that a dose of Si or B limits itself, and that just one layer of a compound film can react in a cycle, and mixes freely. It also assumes that H and a co-reactant's own species don't crowd the precursor's, though in DFT's layers they do. Many windows rest on that, so a note gives rev-vdW-DF2's value with shared crowding where it differs. Each cycle has its own list of steps, whose choice can change a carbon-bearing precursor's growth hundreds of times, and decide whether there is any. A full layer can jam, since a step's products need their whole size in it, which can give a false lack of growth. Growth can be very sensitive to those sizes: making one residue 7% smaller cut one cycle's a hundredfold, and giving fragments that differ only in H their own sizes, in place of one, moved some onsets by over 200 K, in several functionals alike. Growth counts as the film's where it's near its composition, the precursor doesn't go on depositing with its residues, and no one foreign solid stays favoured, with over one atom a nm² of its foreign elements on the face, through all the doses (in unlimited growth, the precursor's) of the last cycle, or of most of the last ones where they swing. One usually is after some dose, so a real film may be impure. Growth doesn't count as self-limited where a longer dose of the precursor, or of a co-reactant with Al or Zn, was found to raise the deposit steeply, to several layers. All four functionals put every checked deposition from a halide, a carbonyl or RuO4 too far uphill, by about half of its enthalpy's mean size, so a lack of growth, or etching, may be false even where they agree. This model missed our pass mark against published processes (70% of each outcome right, and temperatures within 50 K, better than guessing their median and 75% in order). So did an earlier version, whose cases guided its changes. It ran at its own doses, on flat faces, and is fitted to no case, but wasn't built blind to any. Growth counted, self-limited or not, at any temperature that the paper tried, unless one foreign solid stayed favoured. The figures are rev-vdW-DF2's. Its new cases are too few for a pass. Of 6 processes that grew the metal, it grew it in 3, but all of those are just old cases with one more dose. In 6 that grew an oxide or a nitride, it grew no metal, but nothing else either. For 7 precursors, its temperatures of decomposition were a mean 219 K from the published ones (42% of the absolute temperature; +162 K with its sign), or 120 K (23%; +40 K) if their carbon can become graphite, against 85 K for guessing their median. Many of the published ones are only upper bounds, and one is disputed. On the old cases, which are no test of the changes, it grew the metal in 19 of the 24 that did (RPBE in 4, and rev-vdW-DF2 in 2 if every adsorbate crowds every other), and wrongly in 3 of the 11 that didn't. It was off by 78 K (16%; +58 K) in 18 lowest reported temperatures of growth, against 47 K for guessing, and by 267 K (50%; +255 K) in 8 of decomposition, or 126 K (24%; +37 K) with graphite, against 86 K. Temperatures outside 50 to 650 °C count as those ends, and without graphite 9 of the 15 precursors didn't decompose below 650 °C. Most of the processes that grew the metal burn the ligands of Ru, Rh or Ir, and none confirms the model's growth from a chloride, or of a silicide or an aluminide. The model also missed our pass mark on published processes for Co, Cu, Ni, Pt, W and four nitrides, with no silicide or aluminide among them. They were listed beforehand, but the model was then changed after runs on closely related cycles, and a few weren't calculated. In rev-vdW-DF2 it grew the metal in 13 of 15 that did (7 if every adsorbate crowds every other, and 4 in RPBE), though two of those were only a Cu precursor's own decomposition. The count stayed at 13 until more of nitrogen's steps were added, which made it 14, but that came after these results had been seen, so the gain is no test. It grew the metal in just 2 of 12 more that had been set aside as poorer tests. It grew a conducting nitride in 2 of 10 that did, and only from 450 °C. Of 28 that gave an oxide, another nitride or nothing, it wrongly grew the conductor in 11 (4 with that crowding), and nothing in 14. With O₂ or O₃ as the only co-reactant, all 12 processes of Co, Cu, Ni and W really gave oxides, but it gave the metal in 7. It was off by a mean 122 K (23% of the absolute temperature; +89 K with its sign) in 11 lowest reported temperatures of growth, most of all on the nitrides, against 79 K for guessing their median. In 11 temperatures of decomposition, many only bounds and none on Cu or Ni, it was off by 264 K (51%; +264 K), or 135 K (26%; +84 K) with graphite, against 66 K. Those figures count as 650 °C the 2 that didn't grow below that, and the 7 that didn't decompose (1 with graphite)."], "members": [{"member": "Ni(CH2CHCH2)2", "note": "With shared crowding, 648 K. Any metal from the precursor by itself grows at this compound face's rates, though it would soon cover the face, so such growth may be false. As the precursor lands, a ligand already lets go of much of its hold on the metal, so its binding includes that, and its first barriers aren't those of the whole molecule. Whether a search finds such a form is partly chance, and can make similar precursors' binding differ by over 2 eV. The precursor's carbon has no sink in the model's main runs, so any that stays shuts the face, and limits the growth by assumption. A lack of deposition by the precursor alone, or a window's upper end, is therefore no sign that it's stable. In the other limit, if its carbon can also become graphite with no barrier, which may be too easy, the precursor alone first goes on depositing at 375 °C in rev-vdW-DF2. Only bare C atoms and chains become graphite, so any other fragments can jam the face, and delay that by over 100 K.", "rev-vdW-DF2": 773.0, "optB88-vdW": 798.0}, {"member": "Ni(CH2CHCH2)Cp", "note": "No temperature can be given in RPBE. Any metal from the precursor by itself grows at this compound face's rates, though it would soon cover the face, so such growth may be false. The precursor's carbon has no sink in the model's main runs, so any that stays shuts the face, and limits the growth by assumption. A lack of deposition by the precursor alone, or a window's upper end, is therefore no sign that it's stable. Only bare C atoms and chains become graphite, so any other fragments can jam the face, and delay that by over 100 K."}, {"member": "Ni(CO)4", "note": "No temperature can be given in RPBE. Perhaps lower in optB88-vdW. With shared crowding, 373 K. Any metal from the precursor by itself grows at this compound face's rates, though it would soon cover the face, so such growth may be false. The precursor's carbon has no sink in the model's main runs, so any that stays shuts the face, and limits the growth by assumption. A lack of deposition by the precursor alone, or a window's upper end, is therefore no sign that it's stable. In the other limit, if its carbon can also become graphite with no barrier, which may be too easy, the precursor alone first goes on depositing at 75 °C in rev-vdW-DF2. Only bare C atoms and chains become graphite, so any other fragments can jam the face, and delay that by over 100 K. Near or below the simulated amounts of O*, DFT's layers rebuild the face or react, so their saturation is unsure, and a real face may go on reacting.", "rev-vdW-DF2": 348.0, "r²SCAN+rVV10": 398.0}, {"member": "Ni(EtCp)2", "note": "No temperature can be given in rev-vdW-DF2, r²SCAN+rVV10, optB88-vdW and RPBE. With shared crowding, 873 K. The precursor's carbon has no sink in the model's main runs, so any that stays shuts the face, and limits the growth by assumption. A lack of deposition by the precursor alone, or a window's upper end, is therefore no sign that it's stable. In the other limit, if its carbon can also become graphite with no barrier, which may be too easy, the precursor alone first goes on depositing at 400 °C in rev-vdW-DF2. Only bare C atoms and chains become graphite, so any other fragments can jam the face, and delay that by over 100 K."}, {"member": "Ni(Me-amd)2", "note": "No temperature can be given in r²SCAN+rVV10 and optB88-vdW. With shared crowding, none. Any metal from the precursor by itself grows at this compound face's rates, though it would soon cover the face, so such growth may be false. As the precursor lands, a ligand already lets go of much of its hold on the metal, so its binding includes that, and its first barriers aren't those of the whole molecule. Whether a search finds such a form is partly chance, and can make similar precursors' binding differ by over 2 eV. The precursor's carbon has no sink in the model's main runs, so any that stays shuts the face, and limits the growth by assumption. A lack of deposition by the precursor alone, or a window's upper end, is therefore no sign that it's stable. In the other limit, if its carbon can also become graphite with no barrier, which may be too easy, the precursor alone first goes on depositing at 100 °C in rev-vdW-DF2. Only bare C atoms and chains become graphite, so any other fragments can jam the face, and delay that by over 100 K. Near or below the simulated amounts of C* and N*, DFT's layers rebuild the face or react, so their saturation is unsure, and a real face may go on reacting.", "rev-vdW-DF2": 373.0, "RPBE": 373.0}, {"member": "Ni(PF3)4", "note": "None up to 923 K in rev-vdW-DF2, r²SCAN+rVV10, optB88-vdW and RPBE. In RPBE the equations couldn't be integrated at some temperatures up to 400 °C, which count as giving no growth."}, {"member": "Ni(acac)2", "note": "No temperature can be given in rev-vdW-DF2, r²SCAN+rVV10, optB88-vdW and RPBE. As the precursor lands, a ligand already lets go of much of its hold on the metal, so its binding includes that, and its first barriers aren't those of the whole molecule. Whether a search finds such a form is partly chance, and can make similar precursors' binding differ by over 2 eV. The precursor's carbon has no sink in the model's main runs, so any that stays shuts the face, and limits the growth by assumption. A lack of deposition by the precursor alone, or a window's upper end, is therefore no sign that it's stable. In the other limit, if its carbon can also become graphite with no barrier, which may be too easy, the precursor alone still stops up to 650 °C in rev-vdW-DF2. Other residues, or fragments that don't reach bare C, can still shut the face, so that is no sign of stability either. In optB88-vdW and RPBE the equations couldn't be integrated at some temperatures up to 400 °C, which count as giving no growth. Near or below the simulated amounts of O*, DFT's layers rebuild the face or react, so their saturation is unsure, and a real face may go on reacting."}, {"member": "Ni(dmap)2", "note": "Any metal from the precursor by itself grows at this compound face's rates, though it would soon cover the face, so such growth may be false. As the precursor lands, a ligand already lets go of much of its hold on the metal, so its binding includes that, and its first barriers aren't those of the whole molecule. Whether a search finds such a form is partly chance, and can make similar precursors' binding differ by over 2 eV. The precursor's carbon has no sink in the model's main runs, so any that stays shuts the face, and limits the growth by assumption. A lack of deposition by the precursor alone, or a window's upper end, is therefore no sign that it's stable. In the other limit, if its carbon can also become graphite with no barrier, which may be too easy, the precursor alone first goes on depositing at 225 °C in rev-vdW-DF2. Only bare C atoms and chains become graphite, so any other fragments can jam the face, and delay that by over 100 K. Near or below the simulated amounts of O*, DFT's layers rebuild the face or react, so their saturation is unsure, and a real face may go on reacting.", "rev-vdW-DF2": 523.0, "r²SCAN+rVV10": 798.0, "optB88-vdW": 673.0, "RPBE": 473.0}, {"member": "Ni(iPr-amd)2", "note": "No temperature can be given in rev-vdW-DF2, r²SCAN+rVV10, optB88-vdW and RPBE. As the precursor lands, a ligand already lets go of much of its hold on the metal, so its binding includes that, and its first barriers aren't those of the whole molecule. Whether a search finds such a form is partly chance, and can make similar precursors' binding differ by over 2 eV. The precursor's carbon has no sink in the model's main runs, so any that stays shuts the face, and limits the growth by assumption. A lack of deposition by the precursor alone, or a window's upper end, is therefore no sign that it's stable. In the other limit, if its carbon can also become graphite with no barrier, which may be too easy, the precursor alone still stops up to 650 °C in rev-vdW-DF2. Other residues, or fragments that don't reach bare C, can still shut the face, so that is no sign of stability either. Near or below the simulated amounts of N*, DFT's layers rebuild the face or react, so their saturation is unsure, and a real face may go on reacting."}, {"member": "Ni(iPr-dad)2", "note": "No temperature can be given in rev-vdW-DF2, r²SCAN+rVV10, optB88-vdW and RPBE. As the precursor lands, a ligand already lets go of much of its hold on the metal, so its binding includes that, and its first barriers aren't those of the whole molecule. Whether a search finds such a form is partly chance, and can make similar precursors' binding differ by over 2 eV. The precursor's carbon has no sink in the model's main runs, so any that stays shuts the face, and limits the growth by assumption. A lack of deposition by the precursor alone, or a window's upper end, is therefore no sign that it's stable. In the other limit, if its carbon can also become graphite with no barrier, which may be too easy, the precursor alone still stops up to 650 °C in rev-vdW-DF2. Other residues, or fragments that don't reach bare C, can still shut the face, so that is no sign of stability either."}, {"member": "Ni(tmeda)Cl2", "note": "No temperature can be given in rev-vdW-DF2, r²SCAN+rVV10, optB88-vdW and RPBE. As the precursor lands, a ligand already lets go of much of its hold on the metal, so its binding includes that, and its first barriers aren't those of the whole molecule. Whether a search finds such a form is partly chance, and can make similar precursors' binding differ by over 2 eV. The precursor's carbon has no sink in the model's main runs, so any that stays shuts the face, and limits the growth by assumption. A lack of deposition by the precursor alone, or a window's upper end, is therefore no sign that it's stable. In the other limit, if its carbon can also become graphite with no barrier, which may be too easy, the precursor alone still stops up to 650 °C in rev-vdW-DF2. Other residues, or fragments that don't reach bare C, can still shut the face, so that is no sign of stability either. Each functional takes free Ni(tmeda)Cl2 at its own lowest spin, with 0 unpaired electrons in rev-vdW-DF2, but 2 in r²SCAN+rVV10 and 2 in RPBE. On the face they all began from rev-vdW-DF2's spin, so one that favours another may bind it too weakly, by up to several tenths of an eV."}, {"member": "NiCl2", "note": "For this halide the functionals may err downhill. rev-vdW-DF2's enthalpy of NiCl2(g) → Ni(s) + Cl2(g) at 25 °C is 0.29 eV, 63% under CCSD(T)'s 0.78 (which uses the metal's measured sublimation), and optB88-vdW's is near it. So their growth, above all by the precursor alone, may be false or begin too cold. Any metal from the precursor by itself grows at this compound face's rates, though it would soon cover the face, so such growth may be false. In rev-vdW-DF2 NiCl2's dose is over 10,000 times its vapour pressure at 50 to 275 °C, so it would probably just condense there. The model doesn't let it, so any growth there may be false.", "rev-vdW-DF2": 473.0, "r²SCAN+rVV10": 923.0, "optB88-vdW": 573.0, "RPBE": 898.0}, {"member": "NiCp(NO)", "note": "No temperature can be given in rev-vdW-DF2, r²SCAN+rVV10 and optB88-vdW. Any metal from the precursor by itself grows at this compound face's rates, though it would soon cover the face, so such growth may be false. The precursor's carbon has no sink in the model's main runs, so any that stays shuts the face, and limits the growth by assumption. A lack of deposition by the precursor alone, or a window's upper end, is therefore no sign that it's stable. In the other limit, if its carbon can also become graphite with no barrier, which may be too easy, the precursor alone still stops up to 650 °C in rev-vdW-DF2. Other residues, or fragments that don't reach bare C, can still shut the face, so that is no sign of stability either. Near or below the simulated amounts of N* and O*, DFT's layers rebuild the face or react, so their saturation is unsure, and a real face may go on reacting.", "RPBE": 923.0}, {"member": "NiCp2", "note": "No temperature can be given in rev-vdW-DF2, r²SCAN+rVV10, optB88-vdW and RPBE. The precursor's carbon has no sink in the model's main runs, so any that stays shuts the face, and limits the growth by assumption. A lack of deposition by the precursor alone, or a window's upper end, is therefore no sign that it's stable. In the other limit, if its carbon can also become graphite with no barrier, which may be too easy, the precursor alone first goes on depositing at 450 °C in rev-vdW-DF2. Only bare C atoms and chains become graphite, so any other fragments can jam the face, and delay that by over 100 K."}]}, {"quantity": "the lowest temperature at which one dose of the precursor by itself leaves a C atom a nm² in broken ligands, in K", "methods_and_checks": ["Our own mean-field simulations of thermal ALD on one face of the film, every 25 °C from 50 to 650 °C, with rate constants from plane-wave DFT: rev-vdW-DF2's structures and vibrations, and each functional's single points. Doses are 10 Pa of the precursor for 2 s and 100 Pa of each co-reactant for 10 s. optB88-vdW is close kin to rev-vdW-DF2, and RPBE has no dispersion, which can give a molecule a false barrier to landing. The model has only the film's own surface and buries free carbon only where a quantity says so, so it can miss the decomposition that ends a real window. It assumes that by-products never return, so that an uphill cycle can run, that a dose of Si or B limits itself, and that just one layer of a compound film can react in a cycle, and mixes freely. It also assumes that H and a co-reactant's own species don't crowd the precursor's, though in DFT's layers they do. Many windows rest on that, so a note gives rev-vdW-DF2's value with shared crowding where it differs. Each cycle has its own list of steps, whose choice can change a carbon-bearing precursor's growth hundreds of times, and decide whether there is any. A full layer can jam, since a step's products need their whole size in it, which can give a false lack of growth. Growth can be very sensitive to those sizes: making one residue 7% smaller cut one cycle's a hundredfold, and giving fragments that differ only in H their own sizes, in place of one, moved some onsets by over 200 K, in several functionals alike. Growth counts as the film's where it's near its composition, the precursor doesn't go on depositing with its residues, and no one foreign solid stays favoured, with over one atom a nm² of its foreign elements on the face, through all the doses (in unlimited growth, the precursor's) of the last cycle, or of most of the last ones where they swing. One usually is after some dose, so a real film may be impure. Growth doesn't count as self-limited where a longer dose of the precursor, or of a co-reactant with Al or Zn, was found to raise the deposit steeply, to several layers. All four functionals put every checked deposition from a halide, a carbonyl or RuO4 too far uphill, by about half of its enthalpy's mean size, so a lack of growth, or etching, may be false even where they agree. This model missed our pass mark against published processes (70% of each outcome right, and temperatures within 50 K, better than guessing their median and 75% in order). So did an earlier version, whose cases guided its changes. It ran at its own doses, on flat faces, and is fitted to no case, but wasn't built blind to any. Growth counted, self-limited or not, at any temperature that the paper tried, unless one foreign solid stayed favoured. The figures are rev-vdW-DF2's. Its new cases are too few for a pass. Of 6 processes that grew the metal, it grew it in 3, but all of those are just old cases with one more dose. In 6 that grew an oxide or a nitride, it grew no metal, but nothing else either. For 7 precursors, its temperatures of decomposition were a mean 219 K from the published ones (42% of the absolute temperature; +162 K with its sign), or 120 K (23%; +40 K) if their carbon can become graphite, against 85 K for guessing their median. Many of the published ones are only upper bounds, and one is disputed. On the old cases, which are no test of the changes, it grew the metal in 19 of the 24 that did (RPBE in 4, and rev-vdW-DF2 in 2 if every adsorbate crowds every other), and wrongly in 3 of the 11 that didn't. It was off by 78 K (16%; +58 K) in 18 lowest reported temperatures of growth, against 47 K for guessing, and by 267 K (50%; +255 K) in 8 of decomposition, or 126 K (24%; +37 K) with graphite, against 86 K. Temperatures outside 50 to 650 °C count as those ends, and without graphite 9 of the 15 precursors didn't decompose below 650 °C. Most of the processes that grew the metal burn the ligands of Ru, Rh or Ir, and none confirms the model's growth from a chloride, or of a silicide or an aluminide. The model also missed our pass mark on published processes for Co, Cu, Ni, Pt, W and four nitrides, with no silicide or aluminide among them. They were listed beforehand, but the model was then changed after runs on closely related cycles, and a few weren't calculated. In rev-vdW-DF2 it grew the metal in 13 of 15 that did (7 if every adsorbate crowds every other, and 4 in RPBE), though two of those were only a Cu precursor's own decomposition. The count stayed at 13 until more of nitrogen's steps were added, which made it 14, but that came after these results had been seen, so the gain is no test. It grew the metal in just 2 of 12 more that had been set aside as poorer tests. It grew a conducting nitride in 2 of 10 that did, and only from 450 °C. Of 28 that gave an oxide, another nitride or nothing, it wrongly grew the conductor in 11 (4 with that crowding), and nothing in 14. With O₂ or O₃ as the only co-reactant, all 12 processes of Co, Cu, Ni and W really gave oxides, but it gave the metal in 7. It was off by a mean 122 K (23% of the absolute temperature; +89 K with its sign) in 11 lowest reported temperatures of growth, most of all on the nitrides, against 79 K for guessing their median. In 11 temperatures of decomposition, many only bounds and none on Cu or Ni, it was off by 264 K (51%; +264 K), or 135 K (26%; +84 K) with graphite, against 66 K. Those figures count as 650 °C the 2 that didn't grow below that, and the 7 that didn't decompose (1 with graphite)."], "members": [{"member": "Ni(CH2CHCH2)2", "note": "Perhaps lower in rev-vdW-DF2, r²SCAN+rVV10 and optB88-vdW. Any metal from the precursor by itself grows at this compound face's rates, though it would soon cover the face, so such growth may be false. As the precursor lands, a ligand already lets go of much of its hold on the metal, so its binding includes that, and its first barriers aren't those of the whole molecule. Whether a search finds such a form is partly chance, and can make similar precursors' binding differ by over 2 eV. The precursor's carbon has no sink in the model's main runs, so any that stays shuts the face, and limits the growth by assumption. A lack of deposition by the precursor alone, or a window's upper end, is therefore no sign that it's stable. In the other limit, if its carbon can also become graphite with no barrier, which may be too easy, the precursor alone first goes on depositing at 375 °C in rev-vdW-DF2. Only bare C atoms and chains become graphite, so any other fragments can jam the face, and delay that by over 100 K.", "RPBE": 373.0}, {"member": "Ni(CH2CHCH2)Cp", "note": "Perhaps lower in rev-vdW-DF2, r²SCAN+rVV10, optB88-vdW and RPBE. Any metal from the precursor by itself grows at this compound face's rates, though it would soon cover the face, so such growth may be false. The precursor's carbon has no sink in the model's main runs, so any that stays shuts the face, and limits the growth by assumption. A lack of deposition by the precursor alone, or a window's upper end, is therefore no sign that it's stable. Only bare C atoms and chains become graphite, so any other fragments can jam the face, and delay that by over 100 K."}, {"member": "Ni(CO)4", "note": "None up to 923 K in RPBE. Any metal from the precursor by itself grows at this compound face's rates, though it would soon cover the face, so such growth may be false. The precursor's carbon has no sink in the model's main runs, so any that stays shuts the face, and limits the growth by assumption. A lack of deposition by the precursor alone, or a window's upper end, is therefore no sign that it's stable. In the other limit, if its carbon can also become graphite with no barrier, which may be too easy, the precursor alone first goes on depositing at 75 °C in rev-vdW-DF2. Only bare C atoms and chains become graphite, so any other fragments can jam the face, and delay that by over 100 K. Near or below the simulated amounts of O*, DFT's layers rebuild the face or react, so their saturation is unsure, and a real face may go on reacting.", "rev-vdW-DF2": 398.0, "r²SCAN+rVV10": 473.0, "optB88-vdW": 348.0}, {"member": "Ni(EtCp)2", "note": "None up to 923 K in RPBE. Perhaps lower in rev-vdW-DF2 and optB88-vdW. The precursor's carbon has no sink in the model's main runs, so any that stays shuts the face, and limits the growth by assumption. A lack of deposition by the precursor alone, or a window's upper end, is therefore no sign that it's stable. In the other limit, if its carbon can also become graphite with no barrier, which may be too easy, the precursor alone first goes on depositing at 400 °C in rev-vdW-DF2. Only bare C atoms and chains become graphite, so any other fragments can jam the face, and delay that by over 100 K.", "r²SCAN+rVV10": 348.0}, {"member": "Ni(Me-amd)2", "note": "Perhaps lower in rev-vdW-DF2, r²SCAN+rVV10, optB88-vdW and RPBE. Any metal from the precursor by itself grows at this compound face's rates, though it would soon cover the face, so such growth may be false. As the precursor lands, a ligand already lets go of much of its hold on the metal, so its binding includes that, and its first barriers aren't those of the whole molecule. Whether a search finds such a form is partly chance, and can make similar precursors' binding differ by over 2 eV. The precursor's carbon has no sink in the model's main runs, so any that stays shuts the face, and limits the growth by assumption. A lack of deposition by the precursor alone, or a window's upper end, is therefore no sign that it's stable. In the other limit, if its carbon can also become graphite with no barrier, which may be too easy, the precursor alone first goes on depositing at 100 °C in rev-vdW-DF2. Only bare C atoms and chains become graphite, so any other fragments can jam the face, and delay that by over 100 K. Near or below the simulated amounts of C* and N*, DFT's layers rebuild the face or react, so their saturation is unsure, and a real face may go on reacting."}, {"member": "Ni(acac)2", "note": "Perhaps lower in rev-vdW-DF2, r²SCAN+rVV10, optB88-vdW and RPBE. As the precursor lands, a ligand already lets go of much of its hold on the metal, so its binding includes that, and its first barriers aren't those of the whole molecule. Whether a search finds such a form is partly chance, and can make similar precursors' binding differ by over 2 eV. The precursor's carbon has no sink in the model's main runs, so any that stays shuts the face, and limits the growth by assumption. A lack of deposition by the precursor alone, or a window's upper end, is therefore no sign that it's stable. In the other limit, if its carbon can also become graphite with no barrier, which may be too easy, the precursor alone still stops up to 650 °C in rev-vdW-DF2. Other residues, or fragments that don't reach bare C, can still shut the face, so that is no sign of stability either. In optB88-vdW and RPBE the equations couldn't be integrated at some temperatures up to 400 °C, which count as giving no growth. Near or below the simulated amounts of O*, DFT's layers rebuild the face or react, so their saturation is unsure, and a real face may go on reacting."}, {"member": "Ni(dmap)2", "note": "None up to 923 K in RPBE. Any metal from the precursor by itself grows at this compound face's rates, though it would soon cover the face, so such growth may be false. As the precursor lands, a ligand already lets go of much of its hold on the metal, so its binding includes that, and its first barriers aren't those of the whole molecule. Whether a search finds such a form is partly chance, and can make similar precursors' binding differ by over 2 eV. The precursor's carbon has no sink in the model's main runs, so any that stays shuts the face, and limits the growth by assumption. A lack of deposition by the precursor alone, or a window's upper end, is therefore no sign that it's stable. In the other limit, if its carbon can also become graphite with no barrier, which may be too easy, the precursor alone first goes on depositing at 225 °C in rev-vdW-DF2. Only bare C atoms and chains become graphite, so any other fragments can jam the face, and delay that by over 100 K. Near or below the simulated amounts of O*, DFT's layers rebuild the face or react, so their saturation is unsure, and a real face may go on reacting.", "rev-vdW-DF2": 473.0, "r²SCAN+rVV10": 473.0, "optB88-vdW": 473.0}, {"member": "Ni(iPr-amd)2", "note": "Perhaps lower in optB88-vdW and RPBE. As the precursor lands, a ligand already lets go of much of its hold on the metal, so its binding includes that, and its first barriers aren't those of the whole molecule. Whether a search finds such a form is partly chance, and can make similar precursors' binding differ by over 2 eV. The precursor's carbon has no sink in the model's main runs, so any that stays shuts the face, and limits the growth by assumption. A lack of deposition by the precursor alone, or a window's upper end, is therefore no sign that it's stable. In the other limit, if its carbon can also become graphite with no barrier, which may be too easy, the precursor alone still stops up to 650 °C in rev-vdW-DF2. Other residues, or fragments that don't reach bare C, can still shut the face, so that is no sign of stability either. Near or below the simulated amounts of N*, DFT's layers rebuild the face or react, so their saturation is unsure, and a real face may go on reacting.", "rev-vdW-DF2": 348.0, "r²SCAN+rVV10": 398.0}, {"member": "Ni(iPr-dad)2", "note": "None up to 923 K in RPBE. Perhaps lower in optB88-vdW. As the precursor lands, a ligand already lets go of much of its hold on the metal, so its binding includes that, and its first barriers aren't those of the whole molecule. Whether a search finds such a form is partly chance, and can make similar precursors' binding differ by over 2 eV. The precursor's carbon has no sink in the model's main runs, so any that stays shuts the face, and limits the growth by assumption. A lack of deposition by the precursor alone, or a window's upper end, is therefore no sign that it's stable. In the other limit, if its carbon can also become graphite with no barrier, which may be too easy, the precursor alone still stops up to 650 °C in rev-vdW-DF2. Other residues, or fragments that don't reach bare C, can still shut the face, so that is no sign of stability either.", "rev-vdW-DF2": 348.0, "r²SCAN+rVV10": 348.0}, {"member": "Ni(tmeda)Cl2", "note": "None up to 923 K in rev-vdW-DF2, r²SCAN+rVV10, optB88-vdW and RPBE. As the precursor lands, a ligand already lets go of much of its hold on the metal, so its binding includes that, and its first barriers aren't those of the whole molecule. Whether a search finds such a form is partly chance, and can make similar precursors' binding differ by over 2 eV. The precursor's carbon has no sink in the model's main runs, so any that stays shuts the face, and limits the growth by assumption. A lack of deposition by the precursor alone, or a window's upper end, is therefore no sign that it's stable. In the other limit, if its carbon can also become graphite with no barrier, which may be too easy, the precursor alone still stops up to 650 °C in rev-vdW-DF2. Other residues, or fragments that don't reach bare C, can still shut the face, so that is no sign of stability either. Each functional takes free Ni(tmeda)Cl2 at its own lowest spin, with 0 unpaired electrons in rev-vdW-DF2, but 2 in r²SCAN+rVV10 and 2 in RPBE. On the face they all began from rev-vdW-DF2's spin, so one that favours another may bind it too weakly, by up to several tenths of an eV."}, {"member": "NiCp(NO)", "note": "Any metal from the precursor by itself grows at this compound face's rates, though it would soon cover the face, so such growth may be false. The precursor's carbon has no sink in the model's main runs, so any that stays shuts the face, and limits the growth by assumption. A lack of deposition by the precursor alone, or a window's upper end, is therefore no sign that it's stable. In the other limit, if its carbon can also become graphite with no barrier, which may be too easy, the precursor alone still stops up to 650 °C in rev-vdW-DF2. Other residues, or fragments that don't reach bare C, can still shut the face, so that is no sign of stability either. Near or below the simulated amounts of N* and O*, DFT's layers rebuild the face or react, so their saturation is unsure, and a real face may go on reacting.", "r²SCAN+rVV10": 548.0, "optB88-vdW": 523.0, "RPBE": 548.0}, {"member": "NiCp2", "note": "None up to 923 K in RPBE. The precursor's carbon has no sink in the model's main runs, so any that stays shuts the face, and limits the growth by assumption. A lack of deposition by the precursor alone, or a window's upper end, is therefore no sign that it's stable. In the other limit, if its carbon can also become graphite with no barrier, which may be too easy, the precursor alone first goes on depositing at 450 °C in rev-vdW-DF2. Only bare C atoms and chains become graphite, so any other fragments can jam the face, and delay that by over 100 K."}]}, {"quantity": "the lowest temperature at which the precursor by itself goes on depositing if its carbon can also become graphite with no barrier, in K", "methods_and_checks": ["Our own mean-field simulations of thermal ALD on one face of the film, every 25 °C from 50 to 650 °C, with rate constants from plane-wave DFT: rev-vdW-DF2's structures and vibrations, and each functional's single points. Doses are 10 Pa of the precursor for 2 s and 100 Pa of each co-reactant for 10 s. optB88-vdW is close kin to rev-vdW-DF2, and RPBE has no dispersion, which can give a molecule a false barrier to landing. The model has only the film's own surface and buries free carbon only where a quantity says so, so it can miss the decomposition that ends a real window. It assumes that by-products never return, so that an uphill cycle can run, that a dose of Si or B limits itself, and that just one layer of a compound film can react in a cycle, and mixes freely. It also assumes that H and a co-reactant's own species don't crowd the precursor's, though in DFT's layers they do. Many windows rest on that, so a note gives rev-vdW-DF2's value with shared crowding where it differs. Each cycle has its own list of steps, whose choice can change a carbon-bearing precursor's growth hundreds of times, and decide whether there is any. A full layer can jam, since a step's products need their whole size in it, which can give a false lack of growth. Growth can be very sensitive to those sizes: making one residue 7% smaller cut one cycle's a hundredfold, and giving fragments that differ only in H their own sizes, in place of one, moved some onsets by over 200 K, in several functionals alike. Growth counts as the film's where it's near its composition, the precursor doesn't go on depositing with its residues, and no one foreign solid stays favoured, with over one atom a nm² of its foreign elements on the face, through all the doses (in unlimited growth, the precursor's) of the last cycle, or of most of the last ones where they swing. One usually is after some dose, so a real film may be impure. Growth doesn't count as self-limited where a longer dose of the precursor, or of a co-reactant with Al or Zn, was found to raise the deposit steeply, to several layers. All four functionals put every checked deposition from a halide, a carbonyl or RuO4 too far uphill, by about half of its enthalpy's mean size, so a lack of growth, or etching, may be false even where they agree. This model missed our pass mark against published processes (70% of each outcome right, and temperatures within 50 K, better than guessing their median and 75% in order). So did an earlier version, whose cases guided its changes. It ran at its own doses, on flat faces, and is fitted to no case, but wasn't built blind to any. Growth counted, self-limited or not, at any temperature that the paper tried, unless one foreign solid stayed favoured. The figures are rev-vdW-DF2's. Its new cases are too few for a pass. Of 6 processes that grew the metal, it grew it in 3, but all of those are just old cases with one more dose. In 6 that grew an oxide or a nitride, it grew no metal, but nothing else either. For 7 precursors, its temperatures of decomposition were a mean 219 K from the published ones (42% of the absolute temperature; +162 K with its sign), or 120 K (23%; +40 K) if their carbon can become graphite, against 85 K for guessing their median. Many of the published ones are only upper bounds, and one is disputed. On the old cases, which are no test of the changes, it grew the metal in 19 of the 24 that did (RPBE in 4, and rev-vdW-DF2 in 2 if every adsorbate crowds every other), and wrongly in 3 of the 11 that didn't. It was off by 78 K (16%; +58 K) in 18 lowest reported temperatures of growth, against 47 K for guessing, and by 267 K (50%; +255 K) in 8 of decomposition, or 126 K (24%; +37 K) with graphite, against 86 K. Temperatures outside 50 to 650 °C count as those ends, and without graphite 9 of the 15 precursors didn't decompose below 650 °C. Most of the processes that grew the metal burn the ligands of Ru, Rh or Ir, and none confirms the model's growth from a chloride, or of a silicide or an aluminide. The model also missed our pass mark on published processes for Co, Cu, Ni, Pt, W and four nitrides, with no silicide or aluminide among them. They were listed beforehand, but the model was then changed after runs on closely related cycles, and a few weren't calculated. In rev-vdW-DF2 it grew the metal in 13 of 15 that did (7 if every adsorbate crowds every other, and 4 in RPBE), though two of those were only a Cu precursor's own decomposition. The count stayed at 13 until more of nitrogen's steps were added, which made it 14, but that came after these results had been seen, so the gain is no test. It grew the metal in just 2 of 12 more that had been set aside as poorer tests. It grew a conducting nitride in 2 of 10 that did, and only from 450 °C. Of 28 that gave an oxide, another nitride or nothing, it wrongly grew the conductor in 11 (4 with that crowding), and nothing in 14. With O₂ or O₃ as the only co-reactant, all 12 processes of Co, Cu, Ni and W really gave oxides, but it gave the metal in 7. It was off by a mean 122 K (23% of the absolute temperature; +89 K with its sign) in 11 lowest reported temperatures of growth, most of all on the nitrides, against 79 K for guessing their median. In 11 temperatures of decomposition, many only bounds and none on Cu or Ni, it was off by 264 K (51%; +264 K), or 135 K (26%; +84 K) with graphite, against 66 K. Those figures count as 650 °C the 2 that didn't grow below that, and the 7 that didn't decompose (1 with graphite)."], "members": [{"member": "Ni(CH2CHCH2)2", "note": "Any metal from the precursor by itself grows at this compound face's rates, though it would soon cover the face, so such growth may be false. As the precursor lands, a ligand already lets go of much of its hold on the metal, so its binding includes that, and its first barriers aren't those of the whole molecule. Whether a search finds such a form is partly chance, and can make similar precursors' binding differ by over 2 eV. The precursor's carbon has no sink in the model's main runs, so any that stays shuts the face, and limits the growth by assumption. A lack of deposition by the precursor alone, or a window's upper end, is therefore no sign that it's stable. In the other limit, if its carbon can also become graphite with no barrier, which may be too easy, the precursor alone first goes on depositing at 375 °C in rev-vdW-DF2. Only bare C atoms and chains become graphite, so any other fragments can jam the face, and delay that by over 100 K.", "rev-vdW-DF2": 648.0, "r²SCAN+rVV10": 698.0, "optB88-vdW": 673.0, "RPBE": 673.0}, {"member": "Ni(CH2CHCH2)Cp", "note": "With shared crowding, 798 K. Any metal from the precursor by itself grows at this compound face's rates, though it would soon cover the face, so such growth may be false. The precursor's carbon has no sink in the model's main runs, so any that stays shuts the face, and limits the growth by assumption. A lack of deposition by the precursor alone, or a window's upper end, is therefore no sign that it's stable. Only bare C atoms and chains become graphite, so any other fragments can jam the face, and delay that by over 100 K."}, {"member": "Ni(CO)4", "note": "No temperature can be given in RPBE. Perhaps lower in optB88-vdW. With shared crowding, 373 K. Any metal from the precursor by itself grows at this compound face's rates, though it would soon cover the face, so such growth may be false. The precursor's carbon has no sink in the model's main runs, so any that stays shuts the face, and limits the growth by assumption. A lack of deposition by the precursor alone, or a window's upper end, is therefore no sign that it's stable. In the other limit, if its carbon can also become graphite with no barrier, which may be too easy, the precursor alone first goes on depositing at 75 °C in rev-vdW-DF2. Only bare C atoms and chains become graphite, so any other fragments can jam the face, and delay that by over 100 K. Near or below the simulated amounts of O*, DFT's layers rebuild the face or react, so their saturation is unsure, and a real face may go on reacting.", "rev-vdW-DF2": 348.0, "r²SCAN+rVV10": 423.0}, {"member": "Ni(EtCp)2", "note": "No temperature can be given in RPBE. With shared crowding, none. The precursor's carbon has no sink in the model's main runs, so any that stays shuts the face, and limits the growth by assumption. A lack of deposition by the precursor alone, or a window's upper end, is therefore no sign that it's stable. In the other limit, if its carbon can also become graphite with no barrier, which may be too easy, the precursor alone first goes on depositing at 400 °C in rev-vdW-DF2. Only bare C atoms and chains become graphite, so any other fragments can jam the face, and delay that by over 100 K.", "rev-vdW-DF2": 673.0, "r²SCAN+rVV10": 723.0, "optB88-vdW": 673.0}, {"member": "Ni(Me-amd)2", "note": "No temperature can be given in r²SCAN+rVV10 and optB88-vdW. With shared crowding, none. Any metal from the precursor by itself grows at this compound face's rates, though it would soon cover the face, so such growth may be false. As the precursor lands, a ligand already lets go of much of its hold on the metal, so its binding includes that, and its first barriers aren't those of the whole molecule. Whether a search finds such a form is partly chance, and can make similar precursors' binding differ by over 2 eV. The precursor's carbon has no sink in the model's main runs, so any that stays shuts the face, and limits the growth by assumption. A lack of deposition by the precursor alone, or a window's upper end, is therefore no sign that it's stable. In the other limit, if its carbon can also become graphite with no barrier, which may be too easy, the precursor alone first goes on depositing at 100 °C in rev-vdW-DF2. Only bare C atoms and chains become graphite, so any other fragments can jam the face, and delay that by over 100 K. Near or below the simulated amounts of C* and N*, DFT's layers rebuild the face or react, so their saturation is unsure, and a real face may go on reacting.", "rev-vdW-DF2": 373.0, "RPBE": 373.0}, {"member": "Ni(acac)2", "note": "No temperature can be given in rev-vdW-DF2, r²SCAN+rVV10, optB88-vdW and RPBE. As the precursor lands, a ligand already lets go of much of its hold on the metal, so its binding includes that, and its first barriers aren't those of the whole molecule. Whether a search finds such a form is partly chance, and can make similar precursors' binding differ by over 2 eV. The precursor's carbon has no sink in the model's main runs, so any that stays shuts the face, and limits the growth by assumption. A lack of deposition by the precursor alone, or a window's upper end, is therefore no sign that it's stable. In the other limit, if its carbon can also become graphite with no barrier, which may be too easy, the precursor alone still stops up to 650 °C in rev-vdW-DF2. Other residues, or fragments that don't reach bare C, can still shut the face, so that is no sign of stability either. In optB88-vdW and RPBE the equations couldn't be integrated at some temperatures up to 400 °C, which count as giving no growth. Near or below the simulated amounts of O*, DFT's layers rebuild the face or react, so their saturation is unsure, and a real face may go on reacting."}, {"member": "Ni(dmap)2", "note": "With shared crowding, 523 K. Any metal from the precursor by itself grows at this compound face's rates, though it would soon cover the face, so such growth may be false. As the precursor lands, a ligand already lets go of much of its hold on the metal, so its binding includes that, and its first barriers aren't those of the whole molecule. Whether a search finds such a form is partly chance, and can make similar precursors' binding differ by over 2 eV. The precursor's carbon has no sink in the model's main runs, so any that stays shuts the face, and limits the growth by assumption. A lack of deposition by the precursor alone, or a window's upper end, is therefore no sign that it's stable. In the other limit, if its carbon can also become graphite with no barrier, which may be too easy, the precursor alone first goes on depositing at 225 °C in rev-vdW-DF2. Only bare C atoms and chains become graphite, so any other fragments can jam the face, and delay that by over 100 K. Near or below the simulated amounts of O*, DFT's layers rebuild the face or react, so their saturation is unsure, and a real face may go on reacting.", "r²SCAN+rVV10": 523.0, "RPBE": 473.0}, {"member": "Ni(iPr-amd)2", "note": "No temperature can be given in rev-vdW-DF2, r²SCAN+rVV10, optB88-vdW and RPBE. As the precursor lands, a ligand already lets go of much of its hold on the metal, so its binding includes that, and its first barriers aren't those of the whole molecule. Whether a search finds such a form is partly chance, and can make similar precursors' binding differ by over 2 eV. The precursor's carbon has no sink in the model's main runs, so any that stays shuts the face, and limits the growth by assumption. A lack of deposition by the precursor alone, or a window's upper end, is therefore no sign that it's stable. In the other limit, if its carbon can also become graphite with no barrier, which may be too easy, the precursor alone still stops up to 650 °C in rev-vdW-DF2. Other residues, or fragments that don't reach bare C, can still shut the face, so that is no sign of stability either. Near or below the simulated amounts of N*, DFT's layers rebuild the face or react, so their saturation is unsure, and a real face may go on reacting."}, {"member": "Ni(iPr-dad)2", "note": "No temperature can be given in rev-vdW-DF2, r²SCAN+rVV10, optB88-vdW and RPBE. As the precursor lands, a ligand already lets go of much of its hold on the metal, so its binding includes that, and its first barriers aren't those of the whole molecule. Whether a search finds such a form is partly chance, and can make similar precursors' binding differ by over 2 eV. The precursor's carbon has no sink in the model's main runs, so any that stays shuts the face, and limits the growth by assumption. A lack of deposition by the precursor alone, or a window's upper end, is therefore no sign that it's stable. In the other limit, if its carbon can also become graphite with no barrier, which may be too easy, the precursor alone still stops up to 650 °C in rev-vdW-DF2. Other residues, or fragments that don't reach bare C, can still shut the face, so that is no sign of stability either."}, {"member": "Ni(tmeda)Cl2", "note": "No temperature can be given in rev-vdW-DF2, r²SCAN+rVV10, optB88-vdW and RPBE. As the precursor lands, a ligand already lets go of much of its hold on the metal, so its binding includes that, and its first barriers aren't those of the whole molecule. Whether a search finds such a form is partly chance, and can make similar precursors' binding differ by over 2 eV. The precursor's carbon has no sink in the model's main runs, so any that stays shuts the face, and limits the growth by assumption. A lack of deposition by the precursor alone, or a window's upper end, is therefore no sign that it's stable. In the other limit, if its carbon can also become graphite with no barrier, which may be too easy, the precursor alone still stops up to 650 °C in rev-vdW-DF2. Other residues, or fragments that don't reach bare C, can still shut the face, so that is no sign of stability either. Each functional takes free Ni(tmeda)Cl2 at its own lowest spin, with 0 unpaired electrons in rev-vdW-DF2, but 2 in r²SCAN+rVV10 and 2 in RPBE. On the face they all began from rev-vdW-DF2's spin, so one that favours another may bind it too weakly, by up to several tenths of an eV."}, {"member": "NiCp(NO)", "note": "No temperature can be given in rev-vdW-DF2, r²SCAN+rVV10, optB88-vdW and RPBE. Any metal from the precursor by itself grows at this compound face's rates, though it would soon cover the face, so such growth may be false. The precursor's carbon has no sink in the model's main runs, so any that stays shuts the face, and limits the growth by assumption. A lack of deposition by the precursor alone, or a window's upper end, is therefore no sign that it's stable. In the other limit, if its carbon can also become graphite with no barrier, which may be too easy, the precursor alone still stops up to 650 °C in rev-vdW-DF2. Other residues, or fragments that don't reach bare C, can still shut the face, so that is no sign of stability either. Near or below the simulated amounts of N* and O*, DFT's layers rebuild the face or react, so their saturation is unsure, and a real face may go on reacting."}, {"member": "NiCp2", "note": "No temperature can be given in RPBE. With shared crowding, 773 K. The precursor's carbon has no sink in the model's main runs, so any that stays shuts the face, and limits the growth by assumption. A lack of deposition by the precursor alone, or a window's upper end, is therefore no sign that it's stable. In the other limit, if its carbon can also become graphite with no barrier, which may be too easy, the precursor alone first goes on depositing at 450 °C in rev-vdW-DF2. Only bare C atoms and chains become graphite, so any other fragments can jam the face, and delay that by over 100 K.", "rev-vdW-DF2": 723.0, "optB88-vdW": 698.0}]}, {"quantity": "the width of the film's window of self-limited growth up to 400 °C, in K (25 for each temperature in it)", "methods_and_checks": ["Our own mean-field simulations of thermal ALD on one face of the film, every 25 °C from 50 to 650 °C, with rate constants from plane-wave DFT: rev-vdW-DF2's structures and vibrations, and each functional's single points. Doses are 10 Pa of the precursor for 2 s and 100 Pa of each co-reactant for 10 s. optB88-vdW is close kin to rev-vdW-DF2, and RPBE has no dispersion, which can give a molecule a false barrier to landing. The model has only the film's own surface and buries free carbon only where a quantity says so, so it can miss the decomposition that ends a real window. It assumes that by-products never return, so that an uphill cycle can run, that a dose of Si or B limits itself, and that just one layer of a compound film can react in a cycle, and mixes freely. It also assumes that H and a co-reactant's own species don't crowd the precursor's, though in DFT's layers they do. Many windows rest on that, so a note gives rev-vdW-DF2's value with shared crowding where it differs. Each cycle has its own list of steps, whose choice can change a carbon-bearing precursor's growth hundreds of times, and decide whether there is any. A full layer can jam, since a step's products need their whole size in it, which can give a false lack of growth. Growth can be very sensitive to those sizes: making one residue 7% smaller cut one cycle's a hundredfold, and giving fragments that differ only in H their own sizes, in place of one, moved some onsets by over 200 K, in several functionals alike. Growth counts as the film's where it's near its composition, the precursor doesn't go on depositing with its residues, and no one foreign solid stays favoured, with over one atom a nm² of its foreign elements on the face, through all the doses (in unlimited growth, the precursor's) of the last cycle, or of most of the last ones where they swing. One usually is after some dose, so a real film may be impure. Growth doesn't count as self-limited where a longer dose of the precursor, or of a co-reactant with Al or Zn, was found to raise the deposit steeply, to several layers. All four functionals put every checked deposition from a halide, a carbonyl or RuO4 too far uphill, by about half of its enthalpy's mean size, so a lack of growth, or etching, may be false even where they agree. This model missed our pass mark against published processes (70% of each outcome right, and temperatures within 50 K, better than guessing their median and 75% in order). So did an earlier version, whose cases guided its changes. It ran at its own doses, on flat faces, and is fitted to no case, but wasn't built blind to any. Growth counted, self-limited or not, at any temperature that the paper tried, unless one foreign solid stayed favoured. The figures are rev-vdW-DF2's. Its new cases are too few for a pass. Of 6 processes that grew the metal, it grew it in 3, but all of those are just old cases with one more dose. In 6 that grew an oxide or a nitride, it grew no metal, but nothing else either. For 7 precursors, its temperatures of decomposition were a mean 219 K from the published ones (42% of the absolute temperature; +162 K with its sign), or 120 K (23%; +40 K) if their carbon can become graphite, against 85 K for guessing their median. Many of the published ones are only upper bounds, and one is disputed. On the old cases, which are no test of the changes, it grew the metal in 19 of the 24 that did (RPBE in 4, and rev-vdW-DF2 in 2 if every adsorbate crowds every other), and wrongly in 3 of the 11 that didn't. It was off by 78 K (16%; +58 K) in 18 lowest reported temperatures of growth, against 47 K for guessing, and by 267 K (50%; +255 K) in 8 of decomposition, or 126 K (24%; +37 K) with graphite, against 86 K. Temperatures outside 50 to 650 °C count as those ends, and without graphite 9 of the 15 precursors didn't decompose below 650 °C. Most of the processes that grew the metal burn the ligands of Ru, Rh or Ir, and none confirms the model's growth from a chloride, or of a silicide or an aluminide. The model also missed our pass mark on published processes for Co, Cu, Ni, Pt, W and four nitrides, with no silicide or aluminide among them. They were listed beforehand, but the model was then changed after runs on closely related cycles, and a few weren't calculated. In rev-vdW-DF2 it grew the metal in 13 of 15 that did (7 if every adsorbate crowds every other, and 4 in RPBE), though two of those were only a Cu precursor's own decomposition. The count stayed at 13 until more of nitrogen's steps were added, which made it 14, but that came after these results had been seen, so the gain is no test. It grew the metal in just 2 of 12 more that had been set aside as poorer tests. It grew a conducting nitride in 2 of 10 that did, and only from 450 °C. Of 28 that gave an oxide, another nitride or nothing, it wrongly grew the conductor in 11 (4 with that crowding), and nothing in 14. With O₂ or O₃ as the only co-reactant, all 12 processes of Co, Cu, Ni and W really gave oxides, but it gave the metal in 7. It was off by a mean 122 K (23% of the absolute temperature; +89 K with its sign) in 11 lowest reported temperatures of growth, most of all on the nitrides, against 79 K for guessing their median. In 11 temperatures of decomposition, many only bounds and none on Cu or Ni, it was off by 264 K (51%; +264 K), or 135 K (26%; +84 K) with graphite, against 66 K. Those figures count as 650 °C the 2 that didn't grow below that, and the 7 that didn't decompose (1 with graphite)."], "members": [{"member": "Ni(CH2CHCH2)2", "note": "Any metal from the precursor by itself grows at this compound face's rates, though it would soon cover the face, so such growth may be false. As the precursor lands, a ligand already lets go of much of its hold on the metal, so its binding includes that, and its first barriers aren't those of the whole molecule. Whether a search finds such a form is partly chance, and can make similar precursors' binding differ by over 2 eV. The precursor's carbon has no sink in the model's main runs, so any that stays shuts the face, and limits the growth by assumption. A lack of deposition by the precursor alone, or a window's upper end, is therefore no sign that it's stable. In the other limit, if its carbon can also become graphite with no barrier, which may be too easy, the precursor alone first goes on depositing at 375 °C in rev-vdW-DF2. Only bare C atoms and chains become graphite, so any other fragments can jam the face, and delay that by over 100 K. In rev-vdW-DF2 at 225 to 325 °C a dose converts or removes nearly all of the main solid in the one layer within reach, so with a deeper reach it might go on.", "rev-vdW-DF2": 0.0, "r²SCAN+rVV10": 0.0, "optB88-vdW": 0.0, "RPBE": 0.0}, {"member": "Ni(CH2CHCH2)Cp", "note": "Any metal from the precursor by itself grows at this compound face's rates, though it would soon cover the face, so such growth may be false. The precursor's carbon has no sink in the model's main runs, so any that stays shuts the face, and limits the growth by assumption. A lack of deposition by the precursor alone, or a window's upper end, is therefore no sign that it's stable. Only bare C atoms and chains become graphite, so any other fragments can jam the face, and delay that by over 100 K. No calculated solid limits how fast AlH3 can leave, so that volatility is assumed.", "rev-vdW-DF2": 0.0, "r²SCAN+rVV10": 0.0, "optB88-vdW": 0.0, "RPBE": 0.0}, {"member": "Ni(CO)4", "note": "Any metal from the precursor by itself grows at this compound face's rates, though it would soon cover the face, so such growth may be false. The precursor's carbon has no sink in the model's main runs, so any that stays shuts the face, and limits the growth by assumption. A lack of deposition by the precursor alone, or a window's upper end, is therefore no sign that it's stable. In the other limit, if its carbon can also become graphite with no barrier, which may be too easy, the precursor alone first goes on depositing at 75 °C in rev-vdW-DF2. Only bare C atoms and chains become graphite, so any other fragments can jam the face, and delay that by over 100 K. In rev-vdW-DF2 at 300 to 400 °C a dose converts or removes nearly all of the main solid in the one layer within reach, so with a deeper reach it might go on. Near or below the simulated amounts of O*, DFT's layers rebuild the face or react, so their saturation is unsure, and a real face may go on reacting.", "rev-vdW-DF2": 0.0, "r²SCAN+rVV10": 0.0, "optB88-vdW": 0.0, "RPBE": 0.0}, {"member": "Ni(EtCp)2", "note": "The precursor's carbon has no sink in the model's main runs, so any that stays shuts the face, and limits the growth by assumption. A lack of deposition by the precursor alone, or a window's upper end, is therefore no sign that it's stable. In the other limit, if its carbon can also become graphite with no barrier, which may be too easy, the precursor alone first goes on depositing at 400 °C in rev-vdW-DF2. Only bare C atoms and chains become graphite, so any other fragments can jam the face, and delay that by over 100 K.", "rev-vdW-DF2": 0.0, "r²SCAN+rVV10": 0.0, "optB88-vdW": 0.0, "RPBE": 0.0}, {"member": "Ni(Me-amd)2", "note": "Any metal from the precursor by itself grows at this compound face's rates, though it would soon cover the face, so such growth may be false. As the precursor lands, a ligand already lets go of much of its hold on the metal, so its binding includes that, and its first barriers aren't those of the whole molecule. Whether a search finds such a form is partly chance, and can make similar precursors' binding differ by over 2 eV. The precursor's carbon has no sink in the model's main runs, so any that stays shuts the face, and limits the growth by assumption. A lack of deposition by the precursor alone, or a window's upper end, is therefore no sign that it's stable. In the other limit, if its carbon can also become graphite with no barrier, which may be too easy, the precursor alone first goes on depositing at 100 °C in rev-vdW-DF2. Only bare C atoms and chains become graphite, so any other fragments can jam the face, and delay that by over 100 K. In rev-vdW-DF2 at 75 and 125 to 250 °C a dose converts or removes nearly all of the main solid in the one layer within reach, so with a deeper reach it might go on. Near or below the simulated amounts of C* and N*, DFT's layers rebuild the face or react, so their saturation is unsure, and a real face may go on reacting.", "rev-vdW-DF2": 0.0, "r²SCAN+rVV10": 0.0, "optB88-vdW": 0.0, "RPBE": 0.0}, {"member": "Ni(PF3)4", "note": "In RPBE the equations couldn't be integrated at some temperatures up to 400 °C, which count as giving no growth.", "rev-vdW-DF2": 0.0, "r²SCAN+rVV10": 0.0, "optB88-vdW": 0.0, "RPBE": 0.0}, {"member": "Ni(acac)2", "note": "As the precursor lands, a ligand already lets go of much of its hold on the metal, so its binding includes that, and its first barriers aren't those of the whole molecule. Whether a search finds such a form is partly chance, and can make similar precursors' binding differ by over 2 eV. The precursor's carbon has no sink in the model's main runs, so any that stays shuts the face, and limits the growth by assumption. A lack of deposition by the precursor alone, or a window's upper end, is therefore no sign that it's stable. In the other limit, if its carbon can also become graphite with no barrier, which may be too easy, the precursor alone still stops up to 650 °C in rev-vdW-DF2. Other residues, or fragments that don't reach bare C, can still shut the face, so that is no sign of stability either. In optB88-vdW and RPBE the equations couldn't be integrated at some temperatures up to 400 °C, which count as giving no growth. Near or below the simulated amounts of O*, DFT's layers rebuild the face or react, so their saturation is unsure, and a real face may go on reacting.", "rev-vdW-DF2": 0.0, "r²SCAN+rVV10": 0.0, "optB88-vdW": 0.0, "RPBE": 0.0}, {"member": "Ni(dmap)2", "note": "Any metal from the precursor by itself grows at this compound face's rates, though it would soon cover the face, so such growth may be false. As the precursor lands, a ligand already lets go of much of its hold on the metal, so its binding includes that, and its first barriers aren't those of the whole molecule. Whether a search finds such a form is partly chance, and can make similar precursors' binding differ by over 2 eV. The precursor's carbon has no sink in the model's main runs, so any that stays shuts the face, and limits the growth by assumption. A lack of deposition by the precursor alone, or a window's upper end, is therefore no sign that it's stable. In the other limit, if its carbon can also become graphite with no barrier, which may be too easy, the precursor alone first goes on depositing at 225 °C in rev-vdW-DF2. Only bare C atoms and chains become graphite, so any other fragments can jam the face, and delay that by over 100 K. In rev-vdW-DF2 at 50 °C a dose converts or removes nearly all of the main solid in the one layer within reach, so with a deeper reach it might go on. Near or below the simulated amounts of O*, DFT's layers rebuild the face or react, so their saturation is unsure, and a real face may go on reacting.", "rev-vdW-DF2": 0.0, "r²SCAN+rVV10": 0.0, "optB88-vdW": 0.0, "RPBE": 0.0}, {"member": "Ni(iPr-amd)2", "note": "As the precursor lands, a ligand already lets go of much of its hold on the metal, so its binding includes that, and its first barriers aren't those of the whole molecule. Whether a search finds such a form is partly chance, and can make similar precursors' binding differ by over 2 eV. The precursor's carbon has no sink in the model's main runs, so any that stays shuts the face, and limits the growth by assumption. A lack of deposition by the precursor alone, or a window's upper end, is therefore no sign that it's stable. In the other limit, if its carbon can also become graphite with no barrier, which may be too easy, the precursor alone still stops up to 650 °C in rev-vdW-DF2. Other residues, or fragments that don't reach bare C, can still shut the face, so that is no sign of stability either. Near or below the simulated amounts of N*, DFT's layers rebuild the face or react, so their saturation is unsure, and a real face may go on reacting.", "rev-vdW-DF2": 0.0, "r²SCAN+rVV10": 0.0, "optB88-vdW": 0.0, "RPBE": 0.0}, {"member": "Ni(iPr-dad)2", "note": "As the precursor lands, a ligand already lets go of much of its hold on the metal, so its binding includes that, and its first barriers aren't those of the whole molecule. Whether a search finds such a form is partly chance, and can make similar precursors' binding differ by over 2 eV. The precursor's carbon has no sink in the model's main runs, so any that stays shuts the face, and limits the growth by assumption. A lack of deposition by the precursor alone, or a window's upper end, is therefore no sign that it's stable. In the other limit, if its carbon can also become graphite with no barrier, which may be too easy, the precursor alone still stops up to 650 °C in rev-vdW-DF2. Other residues, or fragments that don't reach bare C, can still shut the face, so that is no sign of stability either.", "rev-vdW-DF2": 0.0, "r²SCAN+rVV10": 0.0, "optB88-vdW": 0.0, "RPBE": 0.0}, {"member": "Ni(tmeda)Cl2", "note": "As the precursor lands, a ligand already lets go of much of its hold on the metal, so its binding includes that, and its first barriers aren't those of the whole molecule. Whether a search finds such a form is partly chance, and can make similar precursors' binding differ by over 2 eV. The precursor's carbon has no sink in the model's main runs, so any that stays shuts the face, and limits the growth by assumption. A lack of deposition by the precursor alone, or a window's upper end, is therefore no sign that it's stable. In the other limit, if its carbon can also become graphite with no barrier, which may be too easy, the precursor alone still stops up to 650 °C in rev-vdW-DF2. Other residues, or fragments that don't reach bare C, can still shut the face, so that is no sign of stability either. No calculated solid limits how fast AlHCl2 can leave, so that volatility is assumed. AlCl3 leaves as fast as its vapour pressure in the model allows at 50 °C in r²SCAN+rVV10; 50 to 75 °C in optB88-vdW. That rate is an upper bound, and the pressure can be several powers of ten off, so any etching, onset or end of growth there is unsure. Each functional takes free Ni(tmeda)Cl2 at its own lowest spin, with 0 unpaired electrons in rev-vdW-DF2, but 2 in r²SCAN+rVV10 and 2 in RPBE. On the face they all began from rev-vdW-DF2's spin, so one that favours another may bind it too weakly, by up to several tenths of an eV. In rev-vdW-DF2 at 100 to 150 and 200 to 400 °C a dose converts or removes nearly all of the main solid in the one layer within reach, so with a deeper reach it might go on.", "rev-vdW-DF2": 0.0, "r²SCAN+rVV10": 0.0, "optB88-vdW": 0.0, "RPBE": 0.0}, {"member": "NiCl2", "note": "For this halide the functionals may err downhill. rev-vdW-DF2's enthalpy of NiCl2(g) → Ni(s) + Cl2(g) at 25 °C is 0.29 eV, 63% under CCSD(T)'s 0.78 (which uses the metal's measured sublimation), and optB88-vdW's is near it. So their growth, above all by the precursor alone, may be false or begin too cold. Any metal from the precursor by itself grows at this compound face's rates, though it would soon cover the face, so such growth may be false. No calculated solid limits how fast AlHCl2 can leave, so that volatility is assumed. AlCl or AlCl3 leaves as fast as its vapour pressure in the model allows at 75 and 175 °C in optB88-vdW. That rate is an upper bound, and the pressure can be several powers of ten off, so any etching, onset or end of growth there is unsure. In rev-vdW-DF2 NiCl2's dose is over 10,000 times its vapour pressure at 50 to 275 °C, so it would probably just condense there. The model doesn't let it, so any growth there may be false. In rev-vdW-DF2 at 75 to 400 °C a dose converts or removes nearly all of the main solid in the one layer within reach, so with a deeper reach it might go on. Near or below the simulated amounts of N*, DFT's layers rebuild the face or react, so their saturation is unsure, and a real face may go on reacting.", "rev-vdW-DF2": 0.0, "r²SCAN+rVV10": 0.0, "optB88-vdW": 0.0, "RPBE": 0.0}, {"member": "NiCp(NO)", "note": "Any metal from the precursor by itself grows at this compound face's rates, though it would soon cover the face, so such growth may be false. The precursor's carbon has no sink in the model's main runs, so any that stays shuts the face, and limits the growth by assumption. A lack of deposition by the precursor alone, or a window's upper end, is therefore no sign that it's stable. In the other limit, if its carbon can also become graphite with no barrier, which may be too easy, the precursor alone still stops up to 650 °C in rev-vdW-DF2. Other residues, or fragments that don't reach bare C, can still shut the face, so that is no sign of stability either. Near or below the simulated amounts of N* and O*, DFT's layers rebuild the face or react, so their saturation is unsure, and a real face may go on reacting.", "rev-vdW-DF2": 0.0, "r²SCAN+rVV10": 0.0, "optB88-vdW": 0.0, "RPBE": 0.0}, {"member": "NiCp2", "note": "The precursor's carbon has no sink in the model's main runs, so any that stays shuts the face, and limits the growth by assumption. A lack of deposition by the precursor alone, or a window's upper end, is therefore no sign that it's stable. In the other limit, if its carbon can also become graphite with no barrier, which may be too easy, the precursor alone first goes on depositing at 450 °C in rev-vdW-DF2. Only bare C atoms and chains become graphite, so any other fragments can jam the face, and delay that by over 100 K. No calculated solid limits how fast AlH3 can leave, so that volatility is assumed.", "rev-vdW-DF2": 0.0, "r²SCAN+rVV10": 0.0, "optB88-vdW": 0.0, "RPBE": 0.0}], "agreement": {"margin": 25.0, "all methods but RPBE": {"on_each_member's_sign": {"agree": 0, "disagree": 0, "too_close_to_tell": 14}, "on_each_pair's_order": {"agree": 0, "disagree": 0, "too_close_to_tell": 91}}, "all methods": {"on_each_member's_sign": {"agree": 0, "disagree": 0, "too_close_to_tell": 14}, "on_each_pair's_order": {"agree": 0, "disagree": 0, "too_close_to_tell": 91}}, "r²SCAN+rVV10 against rev-vdW-DF2": {"on_each_member's_sign": {"agree": 0, "disagree": 0, "too_close_to_tell": 14}, "on_each_pair's_order": {"agree": 0, "disagree": 0, "too_close_to_tell": 91}, "mean_difference": 0.0, "mean_absolute_difference_as_percent_of_the_mean_size": null, "mean_absolute_difference_in_changes_between_members_as_percent_of_their_mean_size": null}, "optB88-vdW against rev-vdW-DF2": {"on_each_member's_sign": {"agree": 0, "disagree": 0, "too_close_to_tell": 14}, "on_each_pair's_order": {"agree": 0, "disagree": 0, "too_close_to_tell": 91}, "mean_difference": 0.0, "mean_absolute_difference_as_percent_of_the_mean_size": null, "mean_absolute_difference_in_changes_between_members_as_percent_of_their_mean_size": null}, "RPBE against rev-vdW-DF2": {"on_each_member's_sign": {"agree": 0, "disagree": 0, "too_close_to_tell": 14}, "on_each_pair's_order": {"agree": 0, "disagree": 0, "too_close_to_tell": 91}, "mean_difference": 0.0, "mean_absolute_difference_as_percent_of_the_mean_size": null, "mean_absolute_difference_in_changes_between_members_as_percent_of_their_mean_size": null}}}]}